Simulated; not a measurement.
{"material": "I4₁/amd GdVO₄(100) on Pmn2₁ AgCd₂GaS₄(100)", "family": "junctions of semiconductors and insulators", "design": {"substrate": "AgCd2GaS4", "film": "GdVO4", "fit": 1}, "method": "One abrupt interface between two stoichiometric slabs in vacuum, at 0 K, with the film strained to the substrate. Indices are on the axes of each space group's standard setting. Each crystal was relaxed beforehand in r²SCAN+rVV10 in VASP. The learned potential PET-MAD ranked its faces and endings, and with D3 chose the arrangement, and but for magnetic metals and some other magnets set the film's thinning and inner displacements and each slab's far face, which DFT holds as they are. r²SCAN+rVV10 in our DFT code (PAW, 480 eV, dipole correction) relaxed up to 6 Å on each side of the interface, and the same atoms of each slab alone, for up to three pairs of endings. The values are those of the pair with the highest work of separation less the cost of its two cuts, which is the potential's less what the bare slabs gain in DFT. Band edges are those of the unstrained bulk crystals in HSE06, plus any spin–orbit shift from r²SCAN in VASP, lined up by the atoms' potentials in each slab's middle, and followed to the interface along any field there.", "check_against_measurements": {"summary": "The valence offsets were compared with published measurements on 103 pairs, whatever face was measured, and the conduction offsets on 40, many of them derived from measured gaps. They were 0.91 and 0.93 eV off (root mean square). Half of the valence offsets were within 0.38 eV, but 19 missed by over 1 eV, and the worst by 3.9 eV. Sorted afterwards, those with a face that is said to be made neutral by a partly filled plane, or with a warning of a field, did no better than predicting no change, and those with a gap of over 6 eV were about 1.2 eV off. The work and the dipole are unchecked. About a fifth of the library was added after this comparison: most of its magnets, ordered alloys and semimetals, every crystal of over 24 atoms, and those with Pr, Nd or a noble gas.", "properties": {"valence offset": {"bar": "missed, with a mean error in a change of 0.92 eV, against a bar of 0.35 and 1.76 for predicting no change", "least_change_taken_as_resolved": "0.95 eV"}, "conduction offset": {"bar": "missed, with a mean error in a change of 0.70 eV, against a bar of 0.35 and 1.42 for predicting no change", "least_change_taken_as_resolved": "0.95 eV"}}}, "known_limit": "Where our DFT code holds a lanthanide's 4f shell in the core, it uses pslibrary's PAW files with an added f projector. That projector was set by agreement with VASP, so a repeat in VASP isn't wholly independent.", "warnings": ["The 4f electrons of Gd are held in the core, as for a trivalent atom, by pslibrary's PAW files with an added f projector that was set by agreement with VASP.", "Nothing tests how far the two crystals would react in time, or whether this interface could be grown. Other faces, endings or oxygen contents can give very different values."], "substrate": {"formula": "AgCd2GaS4", "space_group": "Pmn2_1", "lattice_lengths_A": [8.135, 6.902, 6.609], "face": "(100)", "cells_in_the_ending": 1, "outer_planes_before_relaxing": "Cd₂S₂, AgGaS₂ at 2.2 Å", "on_the_relaxed_bare_face": "each element's outermost atom lies at a depth of 0.0 Å for S, 0.9 Å for Cd, 2.3 Å for Ag and 2.4 Å for Ga", "hse06_gap_eV": 2.23, "r2scan_rvv10_gap_without_spin_orbit_coupling_eV": 1.56, "spin_orbit_coupling_included": true, "bare_ionisation_energy_eV": 6.57, "bare_electron_affinity_eV": 4.35}, "film": {"formula": "GdVO4", "space_group": "I4_1/amd", "lattice_lengths_A": [7.159, 7.159, 6.317], "face": "(100)", "cells_in_the_ending": 1, "outer_planes_before_relaxing": "O₂, Gd₂V₂O₄ at 1.3 Å, O₂ at 2.6 Å", "on_the_relaxed_bare_face": "each element's outermost atom lies at a depth of 0.0 Å for O, 1.2 Å for V and 1.3 Å for Gd", "note": "The lattice lengths are the unstrained crystal's, and the bare levels the strained film's.", "hse06_gap_eV": 4.46, "r2scan_rvv10_gap_without_spin_orbit_coupling_eV": 3.31, "spin_orbit_coupling_included": true, "bare_ionisation_energy_eV": 8.57, "bare_electron_affinity_eV": 4.11}, "fit": "1 cell of GdVO₄(100) on 1 of AgCd₂GaS₄(100), with [001] along [001], in 45.6 Å² and 120 atoms; the film is strained by +4.6% and −3.6% in the plane and −0.5% along its normal", "values": {"valence_offset_eV": -2.29, "conduction_offset_eV": -0.05, "work_of_separation_J_per_m2": 0.59, "shortest_distance_across_A": 2.28, "interface_dipole_eV": -0.29, "alignment": "between types I and II, as the two conduction edges are nearly level"}, "standard_errors": {"work_of_separation_J_per_m2": 0.02, "valence_offset_eV": 0.16, "conduction_offset_eV": 0.16, "interface_dipole_eV": 0.17, "shortest_distance_across_A": 0.16}, "definitions": {"valence_offset_eV": "The film's valence edge less the substrate's.", "conduction_offset_eV": "The film's conduction edge less the substrate's.", "work_of_separation_J_per_m2": "The energy to part the interface into two relaxed slabs, with the film still strained.", "shortest_distance_across_A": "The shortest distance between an atom of the substrate and one of the film.", "interface_dipole_eV": "How far joining raises the film's levels against the substrate's, from where a common vacuum level puts them.", "standard_errors": "Rough allowances for tied endings, a field in a slab, charge in r²SCAN's bands or a semimetal's gap on the k-mesh. They aren't statistical, and leave out the method's own error."}, "search": ["the learned potential PET-MAD, with D3's dispersion, relaxed 32 placings of 2 pairs of endings, and has a work of separation of 0.56 J/m² for this one", "AgCd₂GaS₄ ends, before relaxing and in one cell of its face, in Cd₂S₂, AgGaS₂ at 2.2 Å", "GdVO₄ ends, before relaxing and in one cell of its face, in O₂, Gd₂V₂O₄ at 1.3 Å, O₂ at 2.6 Å", "the potential has no spin, and was given Y in place of Gd"], "other_endings": ["in the same DFT with AgCd₂GaS₄ ending in AgGaS₂, Cd₂S₂ at 2.0 Å, which ranks 0.04 J/m² behind: valence offset −2.61 eV, conduction offset −0.37 eV, dipole −0.64 eV and work of separation 0.55 J/m², with a bare ionisation energy of 6.60 eV for AgCd₂GaS₄ and O–Ga nearest across (its joined cell's furthest atom, of Ag, moved 0.86 Å)", "another pair of endings ties with the first, in this ranking or in the potential's alone, so its values could have come first"], "bonding": "shortest distance across 2.28 Å (O–Cd, the film's atom first); contacts within 1.17 times their covalent radii and 0.7 Å of both atoms' shortest: O–Cd 2.2 per nm² at 2.28 Å, Gd–S 2.2 per nm² at 2.94 Å", "structure": {"cell_A": [[6.609, 0.0, 0.0], [0.0, 6.902, 0.0], [0.0, 0.0, 60.48]], "symbols": "Ag Ga S S S Cd Cd S Ag Ga S S S Cd Cd S Ag Ga S S S Cd Cd S Ag Ga S S S Cd Cd S Ag Ga S S S Cd Cd S Ag Ga S S S Cd Cd S O O Gd Gd V V O O O O O O O O Gd Gd V V O O O O O O O O Gd Gd V V O O O O O O O O Gd Gd V V O O O O O O O O Gd Gd V V O O O O O O O O Gd Gd V V O O O O O O", "substrate_atoms": 48, "positions_from_the_learned_potential_A": [[3.53, 6.31, 8.61], [0.28, 0.88, 8.63], [5.91, 5.94, 7.99], [2.26, 1.44, 7.9], [5.86, 2.23, 10.08], [0.03, 4.65, 10.03], [3.3, 2.23, 10.05], [2.57, 4.67, 10.28], [0.05, 1.03, 12.24], [3.32, 5.68, 12.17], [2.58, 0.95, 12.15], [5.6, 5.62, 12.15], [2.57, 4.67, 14.07], [3.33, 2.24, 14.18], [0.03, 4.66, 14.23], [5.87, 2.24, 14.34], [3.31, 5.79, 16.24], [0.01, 1.21, 16.24], [5.85, 5.97, 16.24], [2.29, 1.23, 16.24], [5.87, 2.24, 18.13], [0.03, 4.66, 18.25], [3.33, 2.24, 18.29], [2.57, 4.67, 18.41], [0.01, 1.11, 20.3], [3.32, 5.69, 20.3], [2.54, 0.93, 20.3], [5.59, 5.68, 20.3], [2.57, 4.67, 22.2], [3.33, 2.24, 22.32], [0.03, 4.66, 22.36], [5.87, 2.24, 22.48], [3.31, 5.79, 24.37], [0.01, 1.21, 24.37], [5.85, 5.97, 24.37], [2.29, 1.23, 24.37], [5.87, 2.19, 26.31], [0.0, 4.64, 26.37], [3.32, 2.15, 26.5], [2.55, 4.57, 26.42], [6.54, 1.11, 28.59], [3.25, 5.53, 28.36], [2.5, 0.79, 28.45], [5.55, 5.61, 28.45], [2.5, 4.44, 30.13], [3.39, 2.09, 30.42], [0.1, 3.96, 29.92], [5.83, 1.9, 30.9], [5.43, 6.02, 52.58], [6.04, 2.57, 52.58], [1.55, 2.57, 51.25], [3.31, 6.02, 51.25], [6.56, 6.02, 51.39], [4.91, 2.57, 51.39], [1.13, 0.4, 51.46], [3.73, 1.29, 51.46], [1.14, 4.74, 51.46], [3.72, 3.85, 51.46], [6.02, 2.57, 50.03], [5.44, 6.02, 50.03], [2.11, 2.57, 49.11], [2.75, 6.02, 49.11], [4.95, 6.02, 47.83], [6.52, 2.57, 47.83], [3.24, 2.57, 47.81], [1.62, 6.02, 47.82], [4.37, 3.86, 47.81], [0.49, 4.74, 47.81], [4.37, 1.29, 47.81], [0.48, 0.4, 47.81], [2.72, 6.02, 46.52], [2.14, 2.57, 46.52], [5.44, 6.02, 45.59], [6.02, 2.57, 45.59], [1.63, 2.57, 44.27], [3.22, 6.02, 44.27], [6.54, 6.02, 44.27], [4.93, 2.57, 44.27], [1.07, 0.4, 44.27], [3.79, 1.29, 44.27], [1.07, 4.74, 44.27], [3.78, 3.85, 44.27], [6.02, 2.57, 42.96], [5.44, 6.02, 42.96], [2.14, 2.57, 42.02], [2.72, 6.03, 42.02], [4.94, 6.02, 40.71], [6.53, 2.57, 40.71], [3.23, 2.57, 40.71], [1.62, 6.02, 40.71], [4.37, 3.85, 40.71], [0.49, 4.74, 40.71], [4.38, 1.29, 40.71], [0.48, 0.4, 40.71], [2.72, 6.02, 39.39], [2.14, 2.57, 39.39], [5.44, 6.02, 38.46], [6.02, 2.57, 38.46], [1.63, 2.58, 37.18], [3.22, 6.01, 37.18], [6.55, 6.01, 37.17], [4.93, 2.58, 37.15], [1.06, 0.41, 37.14], [3.81, 1.28, 37.12], [1.08, 4.74, 37.22], [3.78, 3.84, 37.19], [6.05, 2.64, 35.86], [5.43, 5.94, 35.87], [2.11, 2.68, 34.95], [2.71, 5.9, 34.97], [4.88, 6.04, 33.75], [6.6, 2.57, 33.66], [3.29, 2.57, 33.7], [1.64, 6.04, 33.61], [4.43, 3.87, 33.5], [0.49, 4.74, 33.31], [4.44, 1.31, 33.84], [0.43, 0.38, 33.71], [2.81, 6.28, 32.46], [2.27, 2.36, 32.38]], "relaxed_positions_A": [[3.53, 6.31, 8.61], [0.28, 0.88, 8.63], [5.91, 5.94, 7.99], [2.26, 1.44, 7.9], [5.86, 2.23, 10.08], [0.03, 4.65, 10.03], [3.3, 2.23, 10.05], [2.57, 4.67, 10.28], [0.05, 1.03, 12.24], [3.32, 5.68, 12.17], [2.58, 0.95, 12.15], [5.6, 5.62, 12.15], [2.57, 4.67, 14.07], [3.33, 2.24, 14.18], [0.03, 4.66, 14.23], [5.87, 2.24, 14.34], [3.31, 5.79, 16.24], [0.01, 1.21, 16.24], [5.85, 5.97, 16.24], [2.29, 1.23, 16.24], [5.87, 2.24, 18.13], [0.03, 4.66, 18.25], [3.33, 2.24, 18.29], [2.57, 4.67, 18.41], [0.01, 1.11, 20.3], [3.32, 5.69, 20.3], [2.54, 0.93, 20.3], [5.59, 5.68, 20.3], [2.57, 4.67, 22.2], [3.33, 2.24, 22.32], [0.03, 4.66, 22.36], [5.87, 2.24, 22.48], [3.31, 5.79, 24.37], [0.01, 1.21, 24.37], [5.85, 5.97, 24.37], [2.29, 1.23, 24.37], [5.87, 2.18, 26.32], [0.0, 4.64, 26.36], [3.32, 2.13, 26.49], [2.54, 4.55, 26.42], [6.53, 1.06, 28.56], [3.25, 5.5, 28.36], [2.49, 0.76, 28.45], [5.55, 5.56, 28.47], [2.49, 4.4, 30.14], [3.39, 2.03, 30.43], [0.1, 3.87, 29.89], [5.83, 1.82, 30.93], [5.46, 6.05, 52.61], [6.07, 2.6, 52.61], [1.58, 2.6, 51.28], [3.34, 6.04, 51.27], [6.59, 6.05, 51.42], [4.94, 2.59, 51.42], [1.16, 0.42, 51.49], [3.76, 1.31, 51.49], [1.17, 4.77, 51.48], [3.75, 3.87, 51.48], [6.05, 2.59, 50.06], [5.47, 6.05, 50.06], [2.14, 2.59, 49.14], [2.78, 6.05, 49.14], [4.98, 6.05, 47.86], [6.55, 2.59, 47.86], [3.27, 2.6, 47.84], [1.65, 6.05, 47.84], [4.4, 3.88, 47.84], [0.52, 4.76, 47.84], [4.4, 1.31, 47.83], [0.51, 0.43, 47.84], [2.75, 6.05, 46.55], [2.17, 2.6, 46.55], [5.47, 6.04, 45.61], [6.05, 2.6, 45.61], [1.66, 2.6, 44.3], [3.25, 6.05, 44.3], [6.57, 6.05, 44.3], [4.96, 2.6, 44.3], [1.1, 0.43, 44.3], [3.82, 1.31, 44.3], [1.1, 4.77, 44.3], [3.81, 3.88, 44.3], [6.05, 2.6, 42.99], [5.47, 6.05, 42.99], [2.17, 2.59, 42.05], [2.75, 6.05, 42.05], [4.97, 6.05, 40.74], [6.56, 2.59, 40.74], [3.26, 2.6, 40.74], [1.65, 6.05, 40.74], [4.4, 3.88, 40.74], [0.52, 4.76, 40.74], [4.41, 1.32, 40.74], [0.5, 0.42, 40.74], [2.75, 6.05, 39.42], [2.17, 2.6, 39.42], [5.47, 6.04, 38.49], [6.05, 2.6, 38.49], [1.66, 2.6, 37.19], [3.24, 6.04, 37.17], [6.56, 6.04, 37.18], [4.97, 2.61, 37.18], [1.07, 0.43, 37.14], [3.84, 1.31, 37.13], [1.09, 4.77, 37.24], [3.82, 3.87, 37.22], [6.08, 2.69, 35.88], [5.44, 5.96, 35.87], [2.13, 2.77, 34.95], [2.73, 5.9, 34.94], [4.96, 6.09, 33.69], [6.62, 2.63, 33.65], [3.31, 2.62, 33.71], [1.69, 6.09, 33.57], [4.46, 3.91, 33.48], [0.53, 4.81, 33.24], [4.46, 1.36, 33.92], [0.49, 0.43, 33.77], [2.86, 6.37, 32.42], [2.29, 2.38, 32.4]], "largest_force_eV_per_A": 0.061}, "run_times": ["structure search with the learned potential PET-MAD and D3 (120 atoms): 247 s on 16 vCPUs (AMD EPYC).", "r²SCAN+rVV10 potentials and edges of a bulk crystal in our DFT code (16 atoms): 10 s on 16 vCPUs (AMD EPYC).", "HSE06 band edges of a bulk crystal in our DFT code (16 atoms): 14 s on 16 vCPUs (AMD EPYC).", "r²SCAN+rVV10 potentials and edges of a bulk crystal in our DFT code (12 atoms): 6 s on 16 vCPUs (AMD EPYC).", "HSE06 band edges of a bulk crystal in our DFT code (12 atoms): 31 s on 16 vCPUs (AMD EPYC).", "r²SCAN+rVV10 relaxation of a slab in our DFT code, 3 runs (72 to 120 atoms): 350 to 4,086 s each on 16 vCPUs (Intel Xeon).", "r²SCAN+rVV10 single point of a slab in our DFT code, 3 runs (72 to 120 atoms): 147 to 1,717 s each on 16 vCPUs (Intel Xeon).", "r²SCAN+rVV10 relaxation of a slab in our DFT code, 2 runs (48 atoms): 30 to 43 s each on 16 vCPUs (AMD EPYC).", "r²SCAN+rVV10 single point of a slab in our DFT code, 2 runs (48 atoms): 35 to 43 s each on 16 vCPUs (AMD EPYC)."]}